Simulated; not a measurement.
{"formula": "FrPdF5", "space_group": "Imma", "property": "Bader charges", "method": {"name": "r²SCAN, with Bader's analysis of the density", "program": "our DFT code", "known_error": "In our tests on over 100 crystals, our DFT code's and VASP's mean charges of an element differed by 0.01 e in the median, and by about 0.3 e at most, in perchlorates, where our DFT code's match a calculation with all the electrons."}, "notes": ["Sites are numbered by element in the order of the structure's list, and are given only where an element's atoms differ by 0.05 e or more.", "A Bader charge is not an oxidation state: in a salt it's usually smaller, and in an alloy it also counts how the atoms share the space.", "Our own script averages the atoms' charges, and gives any maximum of the density on a bond between two like atoms of a non-metal or metalloid to those atoms.", "The values leave out spin–orbit coupling.", "The remaining notes are on the crystal's structure and ground state.", "Nearly all the compounds of Fr from which the hull is built are copies of like elements' compounds, so a missing competing phase is likelier than usual."], "caution": "The crystal's structure or ground state is in some doubt; see the notes after the results.", "structure": {"cell": {"a": 7.56, "b": 8.652, "c": 8.501}, "sites": [["Fr", "4e", 0, 0.25, 0.7206], ["Pd", "4c", 0.25, 0.25, 0.25], ["F", "4e", 0, 0.25, 0.3191], ["F", "8g", 0.25, 0.0298, 0.25], ["F", "8i", 0.1982, 0.25, 0.0308]], "relaxed_in": "r²SCAN", "starting_structure": "a guess, made by putting other elements into another crystal's structure, with its cell estimated from like compounds, by learned potentials and a fit to DFT's volumes"}, "values": {"mean_charges_e": {"Fr": 0.98, "Pd": 1.91, "F": -0.58}, "charges_of_unlike_sites_e": {"F1": -0.52, "F2": -0.6, "F3": -0.59}, "mean_basin_volumes_Å3": {"Fr": 37.2, "Pd": 10.7, "F": 15.8}}, "ground_state": {"method": "r²SCAN", "program": "our DFT code", "energy_above_hull_meV_per_atom": 48, "magnetic_order": "none"}, "notes_on_the_results": {"notes": ["The basins leave out 9% of the cell, where the density is under 0.001 electrons per bohr³.", "The remaining notes are on the crystal's structure and ground state.", "In r²SCAN, a gap as narrow as this crystal's is often half the real one, or less."]}, "run_times": {"this_property": ["Our DFT code, r²SCAN single point with Bader charges (14 atoms, 144 k-points): 40 s on 4 vCPUs (Intel Xeon)."]}}